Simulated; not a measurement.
{"formula": "RaZn2As2", "space_group": "I4/mmm", "property": "Bader charges", "method": {"name": "r²SCAN, with Bader's analysis of the density", "program": "our DFT code", "known_error": "In our tests on over 100 crystals, our DFT code's and VASP's mean charges of an element differed by 0.01 e in the median, and by about 0.3 e at most, in perchlorates, where our DFT code's match a calculation with all the electrons."}, "notes": ["A Bader charge is not an oxidation state: in a salt it's usually smaller, and in an alloy it also counts how the atoms share the space.", "Our own script averages the atoms' charges, and gives any maximum of the density on a bond between two like atoms of a non-metal or metalloid to those atoms.", "The values leave out spin–orbit coupling.", "The remaining notes are on the crystal's structure and ground state.", "Nearly all the compounds of Ra from which the hull is built are copies of like elements' compounds, so a missing competing phase is likelier than usual."], "caution": "The crystal's structure or ground state is in some doubt; see the notes after the results.", "structure": {"cell": {"a": 4.159, "c": 13.859}, "sites": [["Ra", "2a", 0, 0, 0], ["Zn", "4d", 0, 0.5, 0.25], ["As", "4e", 0, 0, 0.3583]], "relaxed_in": "r²SCAN", "starting_structure": "a guess, made by putting other elements into another crystal's structure, with its cell estimated from like compounds, by learned potentials and a fit to DFT's volumes"}, "values": {"mean_charges_e": {"Ra": 1.42, "Zn": 0.54, "As": -1.24}, "mean_basin_volumes_Å3": {"Ra": 30.8, "Zn": 14.7, "As": 29.8}}, "ground_state": {"method": "r²SCAN", "program": "our DFT code", "energy_above_hull_meV_per_atom": 7, "magnetic_order": "none"}, "notes_on_the_results": {"notes": ["The remaining notes are on the crystal's structure and ground state.", "The crystal lies 7 meV per atom above another structure of this formula, one built by analogy with a form of BaZn₂As₂, in space group Pnma.", "In r²SCAN, a gap as narrow as this crystal's is often half the real one, or less."]}, "run_times": {"this_property": ["Our DFT code, r²SCAN single point with Bader charges (5 atoms, 400 k-points): 27 s on 4 vCPUs (Intel Xeon)."]}}